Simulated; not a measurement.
{"formula": "Fr2KZnF6", "space_group": "Fm-3m", "property": "plasma frequency and Fermi velocity", "method": {"name": "r²SCAN", "program": "The DFT code and BoltzTraP2 26.3.1", "known_error": "In our tests on 28 metals, its plasma frequencies missed the measured ones by 13% in the median and were mostly too high, most of all in the magnets Fe and FeSn, at 1.7 and 2.6 times the measured."}, "notes": ["BoltzTraP2 interpolated the bands from 104 irreducible k-points. The sums over the Fermi surface are at 300 K, without spin–orbit coupling. The plasma frequency is Drude's, unscreened. All electrons are taken to have one mean free path λ, which isn't calculated. Correlations that make electrons heavier are left out.", "These are the figures of the magnetic order that is given, and can change much with that order.", "The remaining notes are on the crystal's structure and ground state.", "Nearly all the compounds of Fr from which the hull is built are copies of like elements' compounds, so a missing competing phase is likelier than usual.", "Without a U, r²SCAN can turn an insulating oxide or halide with moments into a metal.", "r²SCAN can give a metal moments that are too large, or that the real one lacks, and can choose the wrong order."], "caution": "The crystal's structure or ground state is in some doubt; see the notes after the results.", "values": {"plasma_frequency_eV": 0.78, "rms_fermi_velocity_1e5_m_per_s": 0.64, "resistivity_times_mean_free_path_1e-16_ohm_m2": 55.1, "spin_polarisation_of_current_percent": -100}, "structure": {"cell": {"a": 9.11}, "sites": [["Fr", "8c", 0.25, 0.25, 0.25], ["K", "4a", 0, 0, 0], ["Zn", "4b", 0.5, 0.5, 0.5], ["F", "24e", 0.2855, 0, 0]], "relaxed_in": "r²SCAN", "starting_structure": "a guess, made by putting other elements into another crystal's structure, with its cell estimated from like compounds, by learned potentials and a fit to DFT's volumes"}, "ground_state": {"method": "r²SCAN", "program": "dft", "energy_above_hull_meV_per_atom": 0, "magnetic_order": "ferromagnetic", "kind_of_order_is_decided_in_this_method": false}, "notes_on_the_results": {"notes": ["The mean plasma frequency is 0.00 eV for the majority spin and 0.78 eV for the minority spin, which add in squares. In these sums the two spins have 0.00 and 1.06 states per eV and atom. With one relaxation time, the current's spin polarisation is 100%, in favour of the minority spin.", "The remaining notes are on the crystal's structure and ground state.", "The magnetic order is undecided, since the lowest states are too close to rank with confidence.", "The Zn ions lie on a symmetry axis and, by a rough count from the net moment, may have their d level partly filled. Uniform strains that split it led to no clearly lower state, but no run started from a Jahn–Teller distortion that alternates from ion to ion. So r²SCAN could have missed a gap that needs such a distortion, or an order of the orbitals or charges."]}, "run_times": {"this_property": ["r²SCAN single point with band energies (10 atoms, 8×8×8 k-mesh, bands at 20 k-points, spin-polarised): 24 s on 4 vCPUs (AMD EPYC).", "r²SCAN single point with band energies, 4 runs (10 atoms, 8×8×8 k-mesh, spin-polarised): from 18 s (bands at 47 k-points) to 53 s (bands at 320 k-points) on 16 vCPUs, summing to 1.9 min.", "BoltzTraP2, band interpolation and Boltzmann transport, 3 runs (10 atoms, 2 bands): from 2 s (20 irreducible k-points) to 2 s (104 irreducible k-points) on 4 vCPUs (AMD EPYC), summing to 6 s.", "Together these used 32 vCPU-minutes."]}}